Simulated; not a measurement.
{"material": "Pnma LaYO₃(100) on Pm-3m BaZrO₃(110)", "family": "junctions of semiconductors and insulators", "design": {"substrate": "BaZrO3", "film": "LaYO3", "fit": 1}, "method": "One abrupt interface between two stoichiometric slabs in vacuum, at 0 K, with the film strained to the substrate. Indices are on the axes of each space group's standard setting. Each crystal was relaxed beforehand in r²SCAN+rVV10 in VASP. The learned potential PET-MAD ranked its faces and endings, and with D3 chose the arrangement, and but for magnetic metals and some other magnets set the film's thinning and inner displacements and each slab's far face, which DFT holds as they are. r²SCAN+rVV10 in our DFT code (PAW, 480 eV, dipole correction) relaxed up to 6 Å on each side of the interface, and the same atoms of each slab alone, for up to three pairs of endings. The values are those of the pair with the highest work of separation less the cost of its two cuts, which is the potential's less what the bare slabs gain in DFT. Band edges are those of the unstrained bulk crystals in HSE06, plus any spin–orbit shift from r²SCAN in VASP, lined up by the atoms' potentials in each slab's middle, and followed to the interface along any field there.", "check_against_measurements": {"summary": "The valence offsets were compared with published measurements on 103 pairs, whatever face was measured, and the conduction offsets on 40, many of them derived from measured gaps. They were 0.91 and 0.93 eV off (root mean square). Half of the valence offsets were within 0.38 eV, but 19 missed by over 1 eV, and the worst by 3.9 eV. Sorted afterwards, those with a face that is said to be made neutral by a partly filled plane, or with a warning of a field, did no better than predicting no change, and those with a gap of over 6 eV were about 1.2 eV off. The work and the dipole are unchecked. About a fifth of the library was added after this comparison: most of its magnets, ordered alloys and semimetals, every crystal of over 24 atoms, and those with Pr, Nd or a noble gas.", "properties": {"valence offset": {"bar": "missed, with a mean error in a change of 0.92 eV, against a bar of 0.35 and 1.76 for predicting no change", "least_change_taken_as_resolved": "0.95 eV"}, "conduction offset": {"bar": "missed, with a mean error in a change of 0.70 eV, against a bar of 0.35 and 1.42 for predicting no change", "least_change_taken_as_resolved": "0.95 eV"}}}, "warnings": ["Nothing tests how far the two crystals would react in time, or whether this interface could be grown. Other faces, endings or oxygen contents can give very different values."], "caution": "Some of these results are doubtful; see the notes after them.", "substrate": {"formula": "BaZrO3", "space_group": "Pm-3m", "lattice_lengths_A": [4.195, 4.195, 4.195], "face": "(110)", "cells_in_the_ending": 1, "outer_planes_before_relaxing": "O, BaZrO at 1.5 Å, O₂ at 3.0 Å (the cut goes through a plane of O₂, and leaves it partly filled, with O)", "on_the_relaxed_bare_face": "each element's outermost atom lies at a depth of 0.0 Å for O, 1.0 Å for Ba and 1.1 Å for Zr", "hse06_gap_eV": 4.68, "r2scan_rvv10_gap_without_spin_orbit_coupling_eV": 3.74, "spin_orbit_coupling_included": true, "bare_ionisation_energy_eV": 7.0, "bare_electron_affinity_eV": 2.32}, "film": {"formula": "LaYO3", "space_group": "Pnma", "lattice_lengths_A": [6.075, 8.487, 5.868], "face": "(100)", "cells_in_the_ending": 1, "outer_planes_before_relaxing": "O₂, LaO at 0.8 Å, Y₂ at 1.2 Å, LaO at 1.5 Å", "on_the_relaxed_bare_face": "each element's outermost atom lies at a depth of 0.0 Å for O, 0.7 Å for La and 0.8 Å for Y", "note": "The lattice lengths are the unstrained crystal's, and the bare levels the strained film's.", "hse06_gap_eV": 6.36, "r2scan_rvv10_gap_without_spin_orbit_coupling_eV": 4.99, "spin_orbit_coupling_included": true, "bare_ionisation_energy_eV": 6.56, "bare_electron_affinity_eV": 0.2}, "fit": "1 cell of LaYO₃(100) on 2 of BaZrO₃(110), with [001] along [1-10], in 49.8 Å² and 130 atoms; the film is strained by +1.1% and −1.1% in the plane and +0.1% along its normal", "values": {"valence_offset_eV": 0.07, "conduction_offset_eV": 1.75, "work_of_separation_J_per_m2": 2.7, "shortest_distance_across_A": 2.11, "interface_dipole_eV": -0.37, "alignment": "between types I and II, as the two valence edges are nearly level"}, "standard_errors": {}, "definitions": {"valence_offset_eV": "The film's valence edge less the substrate's.", "conduction_offset_eV": "The film's conduction edge less the substrate's.", "work_of_separation_J_per_m2": "The energy to part the interface into two relaxed slabs, with the film still strained.", "shortest_distance_across_A": "The shortest distance between an atom of the substrate and one of the film.", "interface_dipole_eV": "How far joining raises the film's levels against the substrate's, from where a common vacuum level puts them."}, "search": ["the learned potential PET-MAD, with D3's dispersion, relaxed 32 placings, and has a work of separation of 2.72 J/m² for this one", "BaZrO₃ ends, before relaxing and in one cell of its face, in O, BaZrO at 1.5 Å, O₂ at 3.0 Å (the cut goes through a plane of O₂, and leaves it partly filled, with O)", "LaYO₃ ends, before relaxing and in one cell of its face, in O₂, LaO at 0.8 Å, Y₂ at 1.2 Å, LaO at 1.5 Å"], "other_endings": [], "bonding": "shortest distance across 2.11 Å (O–Zr, the film's atom first); contacts within 1.17 times their covalent radii and 0.7 Å of both atoms' shortest: O–Zr 4.0 per nm² at 2.11 Å, Y–O 4.0 per nm² at 2.23 Å, La–O 6.0 per nm² at 2.63–2.65 Å, O–Ba 2.0 per nm² at 2.85 Å", "structure": {"cell_A": [[0.0, 5.932, 0.0], [-8.389, 0.0, 0.0], [0.0, 0.0, 51.2]], "symbols": "O Ba Zr O O O Ba Zr O O O Ba Zr O O O Ba Zr O O O Ba Zr O O O Ba Zr O O O Ba Zr O O O Ba Zr O O O Ba Zr O O O Ba Zr O O O Ba Zr O O O Ba Zr O O O Ba Zr O O O Ba Zr O O O O O La Y Y La O O O O O O La Y Y La O O O O O O La Y Y La O O O O O O La Y Y La O O O O O O La Y Y La O O O O O O La Y Y La O O O", "substrate_atoms": 70, "positions_from_the_learned_potential_A": [[-2.09, 4.79, 6.7], [-4.19, 0.05, 7.7], [-2.1, 3.19, 7.77], [-4.19, 2.8, 7.64], [-2.1, 1.33, 9.09], [-2.1, 4.26, 9.41], [-4.19, 2.97, 10.74], [-2.1, 0.04, 10.7], [-4.19, 5.91, 10.7], [-2.1, 4.45, 12.2], [-2.1, 1.48, 12.2], [-4.19, 0.0, 13.68], [-2.1, 2.97, 13.68], [-4.19, 2.97, 13.68], [-2.1, 1.48, 15.16], [-2.1, 4.45, 15.16], [-4.19, 2.97, 16.65], [-2.1, 0.0, 16.65], [-4.19, 0.0, 16.65], [-2.1, 4.45, 18.13], [-2.1, 1.48, 18.13], [-4.19, 0.0, 19.61], [-2.1, 2.97, 19.61], [-4.19, 2.97, 19.61], [-2.1, 1.48, 21.1], [-2.1, 4.45, 21.1], [-4.2, 2.98, 22.57], [-2.1, 5.93, 22.57], [-4.19, 5.86, 22.58], [-1.97, 4.38, 23.99], [-2.21, 1.42, 24.13], [-4.2, 0.04, 25.54], [-2.12, 3.0, 25.56], [-4.19, 3.26, 25.46], [-1.64, 4.51, 26.86], [-6.29, 4.79, 6.7], [-8.39, 0.05, 7.7], [-6.29, 3.19, 7.77], [-8.39, 2.8, 7.64], [-6.29, 1.33, 9.09], [-6.29, 4.26, 9.41], [-8.39, 2.97, 10.74], [-6.29, 0.04, 10.7], [-8.39, 5.91, 10.7], [-6.29, 4.45, 12.2], [-6.29, 1.48, 12.2], [0.0, 0.0, 13.68], [-6.29, 2.97, 13.68], [0.0, 2.97, 13.68], [-6.29, 1.48, 15.16], [-6.29, 4.45, 15.16], [0.0, 2.97, 16.65], [-6.29, 0.0, 16.65], [0.0, 0.0, 16.65], [-6.29, 4.45, 18.13], [-6.29, 1.48, 18.13], [0.0, 0.0, 19.61], [-6.29, 2.97, 19.61], [0.0, 2.97, 19.61], [-6.29, 1.48, 21.1], [-6.29, 4.45, 21.1], [-0.0, 2.96, 22.55], [-6.29, 5.93, 22.57], [-8.39, 0.09, 22.56], [-6.42, 4.39, 23.99], [-6.18, 1.42, 24.13], [-0.0, 5.92, 25.38], [-6.27, 3.0, 25.56], [-8.39, 2.61, 25.64], [-6.75, 4.51, 26.86], [-6.42, 5.14, 44.5], [-1.96, 5.14, 44.5], [-8.39, 2.27, 44.07], [-4.19, 5.85, 43.85], [-2.0, 3.12, 43.64], [-6.39, 3.12, 43.63], [-8.38, 0.07, 43.55], [-4.19, 3.59, 43.42], [-5.68, 1.26, 42.49], [-2.7, 1.26, 42.49], [-6.83, 4.03, 41.76], [-1.58, 4.03, 41.75], [-8.39, 0.77, 41.09], [-4.19, 2.82, 41.0], [-2.08, 0.01, 40.69], [-6.3, 0.01, 40.69], [-0.0, 3.02, 40.32], [-4.19, 5.17, 40.39], [-5.7, 1.79, 39.48], [-2.67, 1.81, 39.48], [-6.87, 4.77, 38.8], [-1.51, 4.76, 38.8], [-8.38, 2.16, 37.99], [-4.19, 0.07, 37.92], [-2.09, 2.94, 37.62], [-6.29, 2.94, 37.62], [-8.38, 5.82, 37.32], [-4.19, 3.72, 37.25], [-5.71, 1.11, 36.45], [-2.68, 1.13, 36.44], [-6.86, 4.09, 35.76], [-1.51, 4.08, 35.76], [-8.38, 0.76, 34.95], [-4.18, 2.86, 34.88], [-2.09, 5.91, 34.58], [-6.29, 5.91, 34.58], [-8.39, 3.03, 34.28], [-4.19, 5.13, 34.21], [-5.7, 1.79, 33.4], [-2.67, 1.81, 33.41], [-6.87, 4.77, 32.72], [-1.51, 4.76, 32.72], [-8.39, 2.16, 31.91], [-4.2, 0.07, 31.82], [-2.1, 2.95, 31.54], [-6.28, 2.95, 31.55], [-8.39, 5.8, 31.23], [-4.19, 3.73, 31.11], [-5.69, 1.16, 30.34], [-2.7, 1.17, 30.34], [-6.92, 4.14, 29.76], [-1.47, 4.14, 29.76], [-0.0, 0.72, 28.8], [-4.19, 2.88, 28.72], [-2.13, 5.89, 28.54], [-6.26, 5.89, 28.54], [-0.0, 3.04, 28.25], [-4.2, 5.12, 28.28], [-5.9, 1.79, 27.25], [-2.48, 1.79, 27.25]], "relaxed_positions_A": [[-2.09, 4.79, 6.7], [-4.19, 0.05, 7.7], [-2.1, 3.19, 7.77], [-4.19, 2.8, 7.64], [-2.1, 1.33, 9.09], [-2.1, 4.26, 9.41], [-4.19, 2.97, 10.74], [-2.1, 0.04, 10.7], [-4.19, 5.91, 10.7], [-2.1, 4.45, 12.2], [-2.1, 1.48, 12.2], [-4.19, 0.0, 13.68], [-2.1, 2.97, 13.68], [-4.19, 2.97, 13.68], [-2.1, 1.48, 15.16], [-2.1, 4.45, 15.16], [-4.19, 2.97, 16.65], [-2.1, 0.0, 16.65], [-4.19, 0.0, 16.65], [-2.1, 4.45, 18.13], [-2.1, 1.48, 18.13], [-4.19, 0.0, 19.61], [-2.1, 2.97, 19.61], [-4.19, 2.97, 19.61], [-2.1, 1.48, 21.1], [-2.1, 4.45, 21.1], [-4.19, 2.98, 22.59], [-2.1, 5.93, 22.58], [-4.19, 5.86, 22.58], [-1.97, 4.38, 23.99], [-2.21, 1.42, 24.13], [-4.19, 0.03, 25.57], [-2.12, 3.0, 25.56], [-4.19, 3.25, 25.46], [-1.65, 4.52, 26.85], [-6.29, 4.79, 6.7], [-8.39, 0.05, 7.7], [-6.29, 3.19, 7.77], [-8.39, 2.8, 7.64], [-6.29, 1.33, 9.09], [-6.29, 4.26, 9.41], [-8.39, 2.97, 10.74], [-6.29, 0.04, 10.7], [-8.39, 5.91, 10.7], [-6.29, 4.45, 12.2], [-6.29, 1.48, 12.2], [0.0, 0.0, 13.68], [-6.29, 2.97, 13.68], [0.0, 2.97, 13.68], [-6.29, 1.48, 15.16], [-6.29, 4.45, 15.16], [0.0, 2.97, 16.65], [-6.29, 0.0, 16.65], [0.0, 0.0, 16.65], [-6.29, 4.45, 18.13], [-6.29, 1.48, 18.13], [0.0, 0.0, 19.61], [-6.29, 2.97, 19.61], [0.0, 2.97, 19.61], [-6.29, 1.48, 21.1], [-6.29, 4.45, 21.1], [-0.0, 2.96, 22.56], [-6.29, 5.93, 22.58], [-8.39, 0.09, 22.55], [-6.42, 4.38, 23.99], [-6.18, 1.42, 24.13], [0.0, 5.92, 25.38], [-6.27, 3.0, 25.56], [-8.39, 2.62, 25.64], [-6.73, 4.52, 26.85], [-6.43, 5.14, 44.51], [-1.96, 5.14, 44.51], [-8.39, 2.27, 44.08], [-4.19, 5.85, 43.85], [-2.0, 3.12, 43.65], [-6.39, 3.12, 43.64], [-8.39, 0.06, 43.56], [-4.19, 3.59, 43.43], [-5.69, 1.25, 42.5], [-2.71, 1.25, 42.5], [-6.83, 4.03, 41.77], [-1.58, 4.02, 41.76], [-8.39, 0.77, 41.1], [-4.19, 2.82, 41.01], [-2.09, 0.01, 40.69], [-6.3, 0.01, 40.69], [-0.01, 3.02, 40.33], [-4.19, 5.17, 40.39], [-5.7, 1.79, 39.49], [-2.67, 1.8, 39.49], [-6.88, 4.77, 38.81], [-1.51, 4.76, 38.81], [-8.39, 2.16, 38.0], [-4.19, 0.06, 37.93], [-2.09, 2.94, 37.63], [-6.29, 2.94, 37.63], [-8.38, 5.82, 37.33], [-4.19, 3.72, 37.26], [-5.71, 1.11, 36.46], [-2.68, 1.12, 36.45], [-6.86, 4.09, 35.77], [-1.51, 4.08, 35.76], [-8.39, 0.76, 34.96], [-4.19, 2.85, 34.89], [-2.09, 5.91, 34.59], [-6.29, 5.91, 34.59], [-8.39, 3.03, 34.29], [-4.19, 5.13, 34.22], [-5.7, 1.79, 33.41], [-2.67, 1.8, 33.41], [-6.88, 4.77, 32.73], [-1.51, 4.76, 32.73], [-8.39, 2.16, 31.9], [-4.2, 0.06, 31.82], [-2.1, 2.94, 31.56], [-6.29, 2.95, 31.56], [-8.39, 5.8, 31.24], [-4.19, 3.72, 31.13], [-5.71, 1.15, 30.36], [-2.68, 1.15, 30.36], [-6.89, 4.13, 29.76], [-1.49, 4.13, 29.75], [0.0, 0.72, 28.79], [-4.2, 2.9, 28.73], [-2.12, 5.9, 28.54], [-6.27, 5.9, 28.54], [0.0, 3.04, 28.26], [-4.19, 5.14, 28.29], [-5.91, 1.79, 27.26], [-2.48, 1.79, 27.26]], "largest_force_eV_per_A": 0.012}, "notes_on_the_results": {"warnings": ["BaZrO₃'s bare levels, and so the dipole, are those of its partly filled plane, and may be far from a real surface's. So may the line-up, where the crystals hardly bond."]}, "run_times": ["structure search with the learned potential PET-MAD and D3 (130 atoms): 257 s on 16 vCPUs (AMD EPYC).", "r²SCAN+rVV10 potentials and edges of a bulk crystal in our DFT code, 2 runs (5 to 20 atoms): 5 to 8 s each on 16 vCPUs (AMD EPYC).", "HSE06 band edges of a bulk crystal in our DFT code (5 atoms): 5 s on 16 vCPUs (AMD EPYC).", "HSE06 band edges of a bulk crystal in our DFT code (20 atoms): 29 s on 60 vCPUs (AMD EPYC).", "r²SCAN+rVV10 relaxation of a slab in our DFT code, 3 runs (60 to 130 atoms): 67 to 460 s each on 16 vCPUs (Intel Xeon).", "r²SCAN+rVV10 single point of a slab in our DFT code, 3 runs (60 to 130 atoms): 52 to 186 s each on 16 vCPUs (Intel Xeon)."]}